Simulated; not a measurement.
{"series": "Diffusion of Sn in place of Al, with one Al vacancy, along grain boundaries of CuAl2 (θ phase)", "what_changes": "the boundary", "about": "These values are gathered from the members' own records, and the series may have further members that aren't given here. A pair of members is compared in the methods that have both. The methods disagree on it if two put it in opposite orders, each by more than any stated margin, and it's otherwise too close to tell if one is within that margin. Signs are counted likewise. A percentage is null where the mean size is within the margin. Agreement between methods doesn't show that they're right.", "quantities": [{"quantity": "migration barrier in the easiest direction, in eV", "methods_and_checks": ["r²SCAN forms and saddles in the DFT code, from a learned potential's search, with the other methods as single points on those structures, scaled to their own lattices. They're at 0 K, with one defect in a small periodic cell. Each migration barrier counts from the lowest state in its own cell, so a boundary that binds the mover can have a higher one than the crystal and still carry more. A migration barrier leaves out the cost of forming the defect. Antisites weren't sought beside a guest, while one of the host's own defects stands for any small group that was found with that atom less or more. Too few measurements could be compared to pass or fail our migration barriers in conducting compounds. The mean error of r²SCAN was 1.56 eV for 3 loosely measured activation energies of guests in films of TiN (205% of their size, with all of ours too high). Such measurements disagree widely, and a film may have open gaps between its grains."], "members": [{"member": "(112)[1-10] symmetric tilt boundary", "note": "At the boundary a lone Al vacancy's lowest form has antisites in r²SCAN. Those weren't sought systematically beside the guest, so the pair may be only metastable, and its values don't compare with that vacancy's.", "r²SCAN": 1.44, "PBEsol": 1.4, "RPBE": 1.29}, {"member": "Σ5 (310)[001] symmetric tilt boundary", "r²SCAN": 1.29, "PBEsol": 1.27, "RPBE": 1.15}, {"member": "(211) twin boundary", "note": "At the boundary a lone Al vacancy's lowest form has antisites in r²SCAN. Those weren't sought systematically beside the guest, so the pair may be only metastable, and its values don't compare with that vacancy's.", "r²SCAN": 1.07, "PBEsol": 1.19, "RPBE": 1.06}], "agreement": {"margin": 0.05, "all methods": {"on_each_member's_sign": {"agree": 3, "disagree": 0}, "on_each_pair's_order": {"agree": 3, "disagree": 0}}, "PBEsol against r²SCAN": {"on_each_member's_sign": {"agree": 3, "disagree": 0}, "on_each_pair's_order": {"agree": 3, "disagree": 0}, "mean_difference": 0.02, "mean_absolute_difference_as_percent_of_the_mean_size": 4.7, "mean_absolute_difference_in_changes_between_members_as_percent_of_their_mean_size": 43.2}, "RPBE against r²SCAN": {"on_each_member's_sign": {"agree": 3, "disagree": 0}, "on_each_pair's_order": {"agree": 3, "disagree": 0}, "mean_difference": -0.1, "mean_absolute_difference_as_percent_of_the_mean_size": 7.9, "mean_absolute_difference_in_changes_between_members_as_percent_of_their_mean_size": 37.8}}}, {"quantity": "segregation energy of the lowest state, in eV (negative where it's bound)", "methods_and_checks": ["r²SCAN forms and saddles in the DFT code, from a learned potential's search, with the other methods as single points on those structures, scaled to their own lattices. They're at 0 K, with one defect in a small periodic cell. Each migration barrier counts from the lowest state in its own cell, so a boundary that binds the mover can have a higher one than the crystal and still carry more. A migration barrier leaves out the cost of forming the defect. Antisites weren't sought beside a guest, while one of the host's own defects stands for any small group that was found with that atom less or more. Too few measurements could be compared to pass or fail our migration barriers in conducting compounds. The mean error of r²SCAN was 1.56 eV for 3 loosely measured activation energies of guests in films of TiN (205% of their size, with all of ours too high). Such measurements disagree widely, and a film may have open gaps between its grains. "], "members": [{"member": "(112)[1-10] symmetric tilt boundary", "note": "At the boundary a lone Al vacancy's lowest form has antisites in r²SCAN. Those weren't sought systematically beside the guest, so the pair may be only metastable, and its values don't compare with that vacancy's.", "r²SCAN": -1.16, "PBEsol": -1.17, "RPBE": -1.06}, {"member": "Σ5 (310)[001] symmetric tilt boundary", "r²SCAN": -1.09, "PBEsol": -1.09, "RPBE": -0.97}, {"member": "(211) twin boundary", "note": "At the boundary a lone Al vacancy's lowest form has antisites in r²SCAN. Those weren't sought systematically beside the guest, so the pair may be only metastable, and its values don't compare with that vacancy's.", "r²SCAN": -0.77, "PBEsol": -0.74, "RPBE": -0.67}], "agreement": {"margin": 0.05, "all methods": {"on_each_member's_sign": {"agree": 3, "disagree": 0}, "on_each_pair's_order": {"agree": 3, "disagree": 0}}, "PBEsol against r²SCAN": {"on_each_member's_sign": {"agree": 3, "disagree": 0}, "on_each_pair's_order": {"agree": 3, "disagree": 0}, "mean_difference": 0.00667, "mean_absolute_difference_as_percent_of_the_mean_size": 1.3, "mean_absolute_difference_in_changes_between_members_as_percent_of_their_mean_size": 10.3}, "RPBE against r²SCAN": {"on_each_member's_sign": {"agree": 3, "disagree": 0}, "on_each_pair's_order": {"agree": 3, "disagree": 0}, "mean_difference": 0.107, "mean_absolute_difference_as_percent_of_the_mean_size": 10.6, "mean_absolute_difference_in_changes_between_members_as_percent_of_their_mean_size": 5.1}}}, {"quantity": "migration barrier in the easiest direction less the perfect crystal's, in eV", "methods_and_checks": ["r²SCAN forms and saddles in the DFT code, from a learned potential's search, with the other methods as single points on those structures, scaled to their own lattices. They're at 0 K, with one defect in a small periodic cell. Each migration barrier counts from the lowest state in its own cell, so a boundary that binds the mover can have a higher one than the crystal and still carry more. A migration barrier leaves out the cost of forming the defect. Antisites weren't sought beside a guest, while one of the host's own defects stands for any small group that was found with that atom less or more. Too few measurements could be compared to pass or fail our migration barriers in conducting compounds. The mean error of r²SCAN was 1.56 eV for 3 loosely measured activation energies of guests in films of TiN (205% of their size, with all of ours too high). Such measurements disagree widely, and a film may have open gaps between its grains."], "members": [{"member": "(112)[1-10] symmetric tilt boundary", "note": "At the boundary a lone Al vacancy's lowest form has antisites in r²SCAN. Those weren't sought systematically beside the guest, so the pair may be only metastable, and its values don't compare with that vacancy's.", "r²SCAN": 0.64, "PBEsol": 0.69, "RPBE": 0.56}, {"member": "Σ5 (310)[001] symmetric tilt boundary", "r²SCAN": 0.49, "PBEsol": 0.56, "RPBE": 0.41}, {"member": "(211) twin boundary", "note": "At the boundary a lone Al vacancy's lowest form has antisites in r²SCAN. Those weren't sought systematically beside the guest, so the pair may be only metastable, and its values don't compare with that vacancy's.", "r²SCAN": 0.28, "PBEsol": 0.47, "RPBE": 0.32}], "agreement": {"margin": 0.05, "all methods": {"on_each_member's_sign": {"agree": 3, "disagree": 0}, "on_each_pair's_order": {"agree": 3, "disagree": 0}}, "PBEsol against r²SCAN": {"on_each_member's_sign": {"agree": 3, "disagree": 0}, "on_each_pair's_order": {"agree": 3, "disagree": 0}, "mean_difference": 0.103, "mean_absolute_difference_as_percent_of_the_mean_size": 22.0, "mean_absolute_difference_in_changes_between_members_as_percent_of_their_mean_size": 38.9}, "RPBE against r²SCAN": {"on_each_member's_sign": {"agree": 3, "disagree": 0}, "on_each_pair's_order": {"agree": 3, "disagree": 0}, "mean_difference": -0.04, "mean_absolute_difference_as_percent_of_the_mean_size": 14.2, "mean_absolute_difference_in_changes_between_members_as_percent_of_their_mean_size": 33.3}}}, {"quantity": "activation energy of that mover's dilute flux in the easiest direction less the perfect crystal's, in eV (with the segregation energy counted)", "methods_and_checks": ["r²SCAN forms and saddles in the DFT code, from a learned potential's search, with the other methods as single points on those structures, scaled to their own lattices. They're at 0 K, with one defect in a small periodic cell. Each migration barrier counts from the lowest state in its own cell, so a boundary that binds the mover can have a higher one than the crystal and still carry more. A migration barrier leaves out the cost of forming the defect. Antisites weren't sought beside a guest, while one of the host's own defects stands for any small group that was found with that atom less or more. Too few measurements could be compared to pass or fail our migration barriers in conducting compounds. The mean error of r²SCAN was 1.56 eV for 3 loosely measured activation energies of guests in films of TiN (205% of their size, with all of ours too high). Such measurements disagree widely, and a film may have open gaps between its grains. "], "members": [{"member": "(112)[1-10] symmetric tilt boundary", "note": "At the boundary a lone Al vacancy's lowest form has antisites in r²SCAN. Those weren't sought systematically beside the guest, so the pair may be only metastable, and its values don't compare with that vacancy's.", "r²SCAN": -0.52, "PBEsol": -0.48, "RPBE": -0.5}, {"member": "Σ5 (310)[001] symmetric tilt boundary", "r²SCAN": -0.59, "PBEsol": -0.54, "RPBE": -0.56}, {"member": "(211) twin boundary", "note": "At the boundary a lone Al vacancy's lowest form has antisites in r²SCAN. Those weren't sought systematically beside the guest, so the pair may be only metastable, and its values don't compare with that vacancy's.", "r²SCAN": -0.5, "PBEsol": -0.27, "RPBE": -0.35}], "agreement": {"margin": 0.05, "all methods": {"on_each_member's_sign": {"agree": 3, "disagree": 0}, "on_each_pair's_order": {"agree": 2, "disagree": 0, "too_close_to_tell": 1}}, "PBEsol against r²SCAN": {"on_each_member's_sign": {"agree": 3, "disagree": 0}, "on_each_pair's_order": {"agree": 2, "disagree": 0, "too_close_to_tell": 1}, "mean_difference": 0.107, "mean_absolute_difference_as_percent_of_the_mean_size": 19.9, "mean_absolute_difference_in_changes_between_members_as_percent_of_their_mean_size": 211.1}, "RPBE against r²SCAN": {"on_each_member's_sign": {"agree": 3, "disagree": 0}, "on_each_pair's_order": {"agree": 2, "disagree": 0, "too_close_to_tell": 1}, "mean_difference": 0.0667, "mean_absolute_difference_as_percent_of_the_mean_size": 12.4, "mean_absolute_difference_in_changes_between_members_as_percent_of_their_mean_size": 144.4}}}]}